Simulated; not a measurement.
{"formula": "Fr3Rh2H9", "space_group": "P6_3/mmc", "property": "Bader charges", "method": {"name": "r²SCAN, with Bader's analysis of the density", "program": "our DFT code", "known_error": "In our tests on over 100 crystals, our DFT code's and VASP's mean charges of an element differed by 0.01 e in the median, and by about 0.3 e at most, in perchlorates, where our DFT code's match a calculation with all the electrons."}, "notes": ["Sites are numbered by element in the order of the structure's list, and are given only where an element's atoms differ by 0.05 e or more.", "A Bader charge is not an oxidation state: in a salt it's usually smaller, and in an alloy it also counts how the atoms share the space.", "Our own script averages the atoms' charges, and gives any maximum of the density on a bond between two like atoms of a non-metal or metalloid to those atoms.", "The values leave out spin–orbit coupling.", "The remaining notes are on the crystal's structure and ground state.", "Nearly all the compounds of Fr from which the hull is built are copies of like elements' compounds, so a missing competing phase is likelier than usual.", "The gap in r²SCAN is typically 20 to 30% too narrow, by our tests."], "structure": {"cell": {"a": 6.414, "c": 15.536}, "sites": [["Fr", "2b", 0, 0, 0.25], ["Fr", "4f", "1/3", "2/3", 0.0904], ["Rh", "4f", "1/3", "2/3", 0.6687], ["H", "6h", 0.5455, 0.091, 0.25], ["H", "12k", 0.2248, 0.4496, 0.6019]], "relaxed_in": "r²SCAN", "starting_structure": "a guess, made by putting other elements into another crystal's structure, with its cell estimated from like compounds, by learned potentials and a fit to DFT's volumes"}, "values": {"mean_charges_e": {"Fr": 0.83, "Rh": 0.19, "H": -0.32}, "charges_of_unlike_sites_e": {"H1": -0.39, "H2": -0.28}, "mean_basin_volumes_Å3": {"Fr": 44.0, "Rh": 18.8, "H": 10.0}}, "ground_state": {"method": "r²SCAN", "program": "our DFT code", "energy_above_hull_meV_per_atom": 0, "magnetic_order": "none"}, "notes_on_the_results": {"notes": ["The basins leave out 6% of the cell, where the density is under 0.001 electrons per bohr³."]}, "run_times": {"this_property": ["Our DFT code, r²SCAN single point with Bader charges (28 atoms, 108 k-points): 71 s on 4 vCPUs (Intel Xeon)."]}}